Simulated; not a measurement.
{"formula": "CsRhF6", "space_group": "R-3", "property": "altermagnetism and spin splitting", "method": {"name": "r²SCAN", "program": "dft", "known_error": "Its classing of a given order agreed with a second analysis for all 137 antiferromagnets in our tests, so it is as sure as the calculated order and structure."}, "notes": ["These values belong to the calculated collinear order, which may well not be the real one, and another order would have others.", "The remaining notes are on the crystal's structure and ground state.", "r²SCAN can choose the wrong magnetic order, or give one to a crystal that really has none."], "caution": "The crystal's structure or ground state is in some doubt; see the notes after the results.", "structure": {"cell": {"a": 7.808, "c": 7.922}, "sites": [["Cs", "3a", 0, 0, 0], ["Rh", "3b", 0, 0, 0.5], ["F", "18f", 0.0466, 0.2144, 0.6364]], "relaxed_in": "r²SCAN", "starting_structure": "a guess, made by putting other elements into another crystal's structure, and relaxing or resizing it with learned potentials"}, "values": {"is_altermagnet": false, "largest_spin_moment_within_a_sphere_μB": 1.01}, "ground_state": {"method": "r²SCAN", "program": "dft", "energy_above_hull_meV_per_atom": 0, "magnetic_order": "antiferromagnetic"}, "notes_on_the_results": {"notes": ["In the calculated order, spins are opposed in 2/3 of the Rh–Rh pairs at 5.22 Å and in 2/3 at 6.94 Å. The real crystal's pattern can be another.", "It isn't an altermagnet, since a translation takes one spin's atoms to the other's, which makes the two spins' bands the same at every k-point. None of the orders that were searched is one.", "The remaining notes are on the crystal's structure and ground state.", "The pattern of the opposed spins is in doubt, since the order that was lowest in rougher runs seems to lack a change of structure by which the ground state gained.", "In its magnetic order, a distortion strains the crystal by up to 1.4% and shifts atoms by up to 0.05 Å, which is averaged out in the structure that is given.", "Without a U, the gap in r²SCAN of a compound with moments on an open d shell can be several times too narrow.", "The ground state leaves out spin–orbit coupling, which is strong on Rh, and can change or remove the moments, and with them the order and any gap."]}}